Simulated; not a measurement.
{"material": "Fm-3m NaF(100) on Pmn2₁ Cu₂CdGeS₄(110)", "family": "junctions of semiconductors and insulators", "design": {"substrate": "Cu2CdGeS4", "film": "NaF", "fit": 1}, "method": "One abrupt interface between two stoichiometric slabs in vacuum, at 0 K, with the film strained to the substrate. Indices are on the axes of each space group's standard setting. Each crystal was relaxed beforehand in r²SCAN+rVV10 in VASP. The learned potential PET-MAD ranked its faces and endings, and with D3 chose the arrangement, and but for magnetic metals and some other magnets set the film's thinning and inner displacements and each slab's far face, which DFT holds as they are. r²SCAN+rVV10 in our DFT code (PAW, 480 eV, dipole correction) relaxed up to 6 Å on each side of the interface, and the same atoms of each slab alone, for up to three pairs of endings. The values are those of the pair with the highest work of separation less the cost of its two cuts, which is the potential's less what the bare slabs gain in DFT. Band edges are those of the unstrained bulk crystals in HSE06, plus any spin–orbit shift from r²SCAN in VASP, lined up by the atoms' potentials in each slab's middle, and followed to the interface along any field there.", "check_against_measurements": {"summary": "The valence offsets were compared with published measurements on 103 pairs, whatever face was measured, and the conduction offsets on 40, many of them derived from measured gaps. They were 0.91 and 0.93 eV off (root mean square). Half of the valence offsets were within 0.38 eV, but 19 missed by over 1 eV, and the worst by 3.9 eV. Sorted afterwards, those with a face that is said to be made neutral by a partly filled plane, or with a warning of a field, did no better than predicting no change, and those with a gap of over 6 eV were about 1.2 eV off. The work and the dipole are unchecked. About a fifth of the library was added after this comparison: most of its magnets, ordered alloys and semimetals, every crystal of over 24 atoms, and those with Pr, Nd or a noble gas.", "properties": {"valence offset": {"bar": "missed, with a mean error in a change of 0.92 eV, against a bar of 0.35 and 1.76 for predicting no change", "least_change_taken_as_resolved": "0.95 eV"}, "conduction offset": {"bar": "missed, with a mean error in a change of 0.70 eV, against a bar of 0.35 and 1.42 for predicting no change", "least_change_taken_as_resolved": "0.95 eV"}}}, "known_limit": "Our DFT code often warns that a k-mesh, which is shifted off Γ, lacks the crystal's symmetry. For 107 bulk crystals with that warning, the HSE06 gaps were within 0.1 eV of VASP's. Its effect on the slabs is untested.", "warnings": ["Nothing tests how far the two crystals would react in time, or whether this interface could be grown. Other faces, endings or oxygen contents can give very different values."], "substrate": {"formula": "Cu2CdGeS4", "space_group": "Pmn2_1", "lattice_lengths_A": [7.665, 6.509, 6.278], "face": "(110)", "cells_in_the_ending": 1, "outer_planes_before_relaxing": "CdS, CuS at 0.4 Å, CuS at 1.3 Å, GeS at 1.7 Å", "on_the_relaxed_bare_face": "each element's outermost atom lies at a depth of 0.0 Å for S, 0.6 Å for Cd, 1.0 Å for Cu and 1.7 Å for Ge", "hse06_gap_eV": 1.7, "r2scan_rvv10_gap_without_spin_orbit_coupling_eV": 0.82, "spin_orbit_coupling_included": true, "bare_ionisation_energy_eV": 5.58, "bare_electron_affinity_eV": 3.88}, "film": {"formula": "NaF", "space_group": "Fm-3m", "lattice_lengths_A": [4.546, 4.546, 4.546], "face": "(100)", "cells_in_the_ending": 1, "outer_planes_before_relaxing": "NaF, NaF at 2.3 Å", "on_the_relaxed_bare_face": "each element's outermost atom lies at a depth of 0.0 Å for F and 0.0 Å for Na", "note": "The lattice lengths are the unstrained crystal's, and the bare levels the strained film's.", "hse06_gap_eV": 8.84, "r2scan_rvv10_gap_without_spin_orbit_coupling_eV": 7.39, "spin_orbit_coupling_included": false, "bare_ionisation_energy_eV": 8.35, "bare_electron_affinity_eV": -0.48}, "fit": "6 cells of NaF(100) on 1 of Cu₂CdGeS₄(110), with [011] along [001], in 63.1 Å² and 176 atoms; the film is strained by +4.3% and −2.3% in the plane and −0.1% along its normal", "values": {"valence_offset_eV": -3.92, "conduction_offset_eV": 3.22, "work_of_separation_J_per_m2": 0.27, "shortest_distance_across_A": 2.31, "interface_dipole_eV": -1.15, "alignment": "straddling (type I), with the lower conduction edge in Cu₂CdGeS₄ and the higher valence edge in Cu₂CdGeS₄"}, "standard_errors": {}, "definitions": {"valence_offset_eV": "The film's valence edge less the substrate's.", "conduction_offset_eV": "The film's conduction edge less the substrate's.", "work_of_separation_J_per_m2": "The energy to part the interface into two relaxed slabs, with the film still strained.", "shortest_distance_across_A": "The shortest distance between an atom of the substrate and one of the film.", "interface_dipole_eV": "How far joining raises the film's levels against the substrate's, from where a common vacuum level puts them."}, "search": ["the learned potential PET-MAD, with D3's dispersion, relaxed 32 placings, and has a work of separation of 0.37 J/m² for this one", "Cu₂CdGeS₄ ends, before relaxing and in one cell of its face, in CdS, CuS at 0.4 Å, CuS at 1.3 Å, GeS at 1.7 Å", "NaF ends, before relaxing and in one cell of its face, in NaF, NaF at 2.3 Å"], "other_endings": [], "bonding": "shortest distance across 2.31 Å (F–Cd, the film's atom first); contacts within 1.17 times their covalent radii and 0.7 Å of both atoms' shortest: F–Cd 1.6 per nm² at 2.31 Å, Na–S 3.2 per nm² at 2.89–2.99 Å", "structure": {"cell_A": [[6.278, 0.0, 0.0], [0.0, 10.056, 0.0], [0.0, 0.0, 56.0]], "symbols": "Cd S S Cu Cu S Ge S S Ge S Cu Cu S S Cd Cd S S Cu Cu S Ge S S Ge S Cu Cu S S Cd Cd S S Cu Cu S Ge S S Ge S Cu Cu S S Cd Cd S S Cu Cu S Ge S S Ge S Cu Cu S S Cd Cd S S Cu Cu S Ge S S Ge S Cu Cu S S Cd Na F Na F Na F Na F Na F Na F Na F Na F Na F Na F Na F Na F Na F Na F Na F Na F Na F Na F Na F Na F Na F Na F Na F Na F Na F Na F Na F Na F Na F Na F Na F Na F Na F Na F Na F Na F Na F Na F Na F Na F Na F Na F Na F Na F Na F Na F Na F Na F", "substrate_atoms": 80, "positions_from_the_learned_potential_A": [[6.04, 6.88, 7.48], [3.68, 6.53, 6.84], [0.93, 9.05, 7.34], [3.03, 8.42, 7.82], [5.99, 3.12, 8.69], [3.92, 3.09, 8.0], [3.19, 5.1, 8.5], [0.92, 5.0, 8.62], [4.12, 9.8, 9.15], [0.09, 9.66, 9.3], [0.98, 1.6, 9.68], [3.28, 1.81, 9.74], [0.02, 6.04, 10.46], [4.01, 5.83, 10.48], [0.64, 8.2, 10.93], [3.19, 8.2, 10.93], [0.04, 2.45, 11.88], [3.79, 2.43, 11.87], [0.89, 4.8, 12.23], [3.16, 4.6, 12.24], [0.02, 8.99, 12.99], [4.03, 9.02, 13.19], [3.2, 1.02, 13.5], [0.96, 0.9, 13.64], [4.1, 5.56, 14.08], [0.06, 5.44, 14.21], [0.89, 7.5, 14.52], [3.16, 7.53, 14.73], [0.02, 1.86, 15.48], [4.03, 1.66, 15.48], [0.65, 4.04, 15.86], [3.19, 4.03, 15.88], [0.05, 8.27, 16.8], [3.78, 8.26, 16.81], [0.89, 0.59, 17.19], [3.16, 0.38, 17.2], [0.02, 4.77, 17.95], [4.03, 4.8, 18.16], [3.2, 6.86, 18.47], [0.96, 6.75, 18.6], [4.1, 1.34, 19.04], [0.06, 1.23, 19.17], [0.89, 3.29, 19.48], [3.16, 3.32, 19.69], [0.02, 7.71, 20.44], [4.03, 7.5, 20.44], [0.65, 9.88, 20.83], [3.19, 9.87, 20.84], [0.05, 4.06, 21.76], [3.78, 4.05, 21.78], [0.89, 6.43, 22.16], [3.16, 6.22, 22.16], [0.02, 0.56, 22.91], [4.03, 0.59, 23.12], [3.2, 2.65, 23.43], [0.96, 2.53, 23.56], [4.1, 7.19, 24.0], [0.06, 7.07, 24.13], [0.89, 9.13, 24.44], [3.16, 9.16, 24.65], [0.02, 3.49, 25.4], [4.03, 3.28, 25.41], [0.65, 5.66, 25.77], [3.17, 5.63, 25.74], [0.07, 9.94, 26.72], [3.79, 9.93, 26.72], [0.89, 2.26, 27.12], [3.17, 2.06, 27.19], [0.12, 6.28, 27.9], [4.1, 6.42, 27.97], [3.24, 8.45, 28.32], [1.01, 8.32, 28.48], [4.07, 2.96, 29.1], [0.08, 2.98, 29.1], [0.82, 4.98, 29.62], [2.92, 4.86, 29.0], [6.18, 9.67, 29.82], [4.11, 8.99, 30.28], [0.58, 1.53, 30.7], [3.06, 1.17, 30.58], [0.03, 0.71, 49.13], [4.74, 2.38, 49.16], [1.61, 9.09, 46.86], [0.04, 0.71, 46.86], [0.03, 0.71, 44.58], [4.74, 9.09, 44.58], [4.74, 2.39, 42.31], [0.03, 0.71, 42.31], [0.03, 0.71, 40.04], [1.6, 2.39, 40.04], [4.74, 2.39, 37.77], [0.03, 0.71, 37.77], [0.03, 0.69, 35.53], [4.73, 2.37, 35.46], [4.84, 2.44, 33.21], [0.03, 0.63, 33.34], [0.03, 7.41, 49.13], [4.74, 9.09, 49.16], [1.61, 5.74, 46.86], [0.04, 7.42, 46.86], [0.03, 7.41, 44.58], [4.74, 5.74, 44.58], [4.74, 9.09, 42.31], [0.03, 7.41, 42.31], [0.03, 7.41, 40.04], [1.6, 9.09, 40.04], [4.74, 9.08, 37.76], [0.03, 7.42, 37.74], [0.03, 7.4, 35.46], [4.72, 9.1, 35.46], [4.77, 9.01, 33.19], [0.04, 7.4, 33.17], [0.03, 4.06, 49.13], [4.74, 5.74, 49.16], [1.61, 2.39, 46.86], [0.04, 4.06, 46.86], [0.03, 4.06, 44.58], [4.74, 2.39, 44.58], [4.74, 5.74, 42.31], [0.03, 4.06, 42.31], [0.03, 4.06, 40.04], [1.6, 5.74, 40.04], [4.74, 5.74, 37.76], [0.03, 4.06, 37.76], [0.03, 4.08, 35.5], [4.74, 5.74, 35.46], [4.74, 5.74, 33.13], [0.03, 4.1, 33.25], [3.17, 0.71, 49.13], [1.6, 2.38, 49.16], [4.75, 9.09, 46.86], [3.18, 0.71, 46.86], [3.17, 0.71, 44.58], [1.6, 9.09, 44.58], [1.6, 2.39, 42.31], [3.17, 0.71, 42.31], [3.17, 0.71, 40.04], [4.74, 2.39, 40.04], [1.61, 2.39, 37.77], [3.17, 0.71, 37.75], [3.17, 0.71, 35.49], [1.62, 2.37, 35.48], [1.54, 2.47, 33.25], [3.19, 0.84, 32.84], [3.17, 7.41, 49.13], [1.6, 9.09, 49.16], [4.75, 5.74, 46.86], [3.18, 7.42, 46.86], [3.17, 7.41, 44.58], [1.6, 5.74, 44.58], [1.6, 9.09, 42.31], [3.17, 7.41, 42.31], [3.17, 7.41, 40.04], [4.74, 9.09, 40.04], [1.61, 9.08, 37.76], [3.17, 7.41, 37.75], [3.17, 7.4, 35.48], [1.63, 9.1, 35.46], [1.58, 9.02, 33.19], [3.16, 7.41, 33.22], [3.17, 4.06, 49.13], [1.6, 5.74, 49.16], [4.75, 2.39, 46.86], [3.18, 4.06, 46.86], [3.17, 4.06, 44.58], [1.6, 2.39, 44.58], [1.6, 5.74, 42.31], [3.17, 4.06, 42.31], [3.17, 4.06, 40.04], [4.74, 5.74, 40.04], [1.6, 5.74, 37.75], [3.18, 4.06, 37.75], [3.18, 4.07, 35.46], [1.61, 5.73, 35.46], [1.6, 5.72, 33.12], [3.19, 4.03, 33.15]], "relaxed_positions_A": [[6.04, 6.88, 7.48], [3.68, 6.53, 6.84], [0.93, 9.05, 7.34], [3.03, 8.42, 7.82], [5.99, 3.12, 8.69], [3.92, 3.09, 8.0], [3.19, 5.1, 8.5], [0.92, 5.0, 8.62], [4.12, 9.8, 9.15], [0.09, 9.66, 9.3], [0.98, 1.6, 9.68], [3.28, 1.81, 9.74], [0.02, 6.04, 10.46], [4.01, 5.83, 10.48], [0.64, 8.2, 10.93], [3.19, 8.2, 10.93], [0.04, 2.45, 11.88], [3.79, 2.43, 11.87], [0.89, 4.8, 12.23], [3.16, 4.6, 12.24], [0.02, 8.99, 12.99], [4.03, 9.02, 13.19], [3.2, 1.02, 13.5], [0.96, 0.9, 13.64], [4.1, 5.56, 14.08], [0.06, 5.44, 14.21], [0.89, 7.5, 14.52], [3.16, 7.53, 14.73], [0.02, 1.86, 15.48], [4.03, 1.66, 15.48], [0.65, 4.04, 15.86], [3.19, 4.03, 15.88], [0.05, 8.27, 16.8], [3.78, 8.26, 16.81], [0.89, 0.59, 17.19], [3.16, 0.38, 17.2], [0.02, 4.77, 17.95], [4.03, 4.8, 18.16], [3.2, 6.86, 18.47], [0.96, 6.75, 18.6], [4.1, 1.34, 19.04], [0.06, 1.23, 19.17], [0.89, 3.29, 19.48], [3.16, 3.32, 19.69], [0.02, 7.71, 20.44], [4.03, 7.5, 20.44], [0.65, 9.88, 20.83], [3.19, 9.87, 20.84], [0.05, 4.06, 21.76], [3.78, 4.05, 21.78], [0.89, 6.43, 22.16], [3.16, 6.22, 22.16], [0.02, 0.56, 22.91], [4.03, 0.59, 23.12], [3.2, 2.65, 23.43], [0.96, 2.53, 23.56], [4.1, 7.19, 24.0], [0.06, 7.07, 24.13], [0.89, 9.13, 24.44], [3.16, 9.16, 24.65], [0.02, 3.49, 25.4], [4.03, 3.28, 25.41], [0.65, 5.66, 25.78], [3.17, 5.64, 25.74], [0.05, 9.92, 26.72], [3.78, 9.93, 26.72], [0.88, 2.25, 27.11], [3.16, 2.07, 27.18], [0.1, 6.3, 27.9], [4.08, 6.41, 27.98], [3.23, 8.45, 28.32], [0.99, 8.32, 28.49], [4.07, 2.94, 29.09], [0.07, 2.96, 29.09], [0.8, 4.97, 29.6], [2.91, 4.83, 28.99], [6.17, 9.67, 29.83], [4.09, 8.99, 30.29], [0.56, 1.53, 30.72], [3.04, 1.18, 30.58], [0.04, 0.71, 49.14], [4.75, 2.38, 49.18], [1.61, 9.09, 46.87], [0.05, 0.71, 46.87], [0.04, 0.71, 44.59], [4.75, 9.09, 44.59], [4.75, 2.39, 42.32], [0.04, 0.71, 42.32], [0.04, 0.71, 40.05], [1.61, 2.39, 40.05], [4.74, 2.39, 37.77], [0.04, 0.71, 37.78], [0.04, 0.69, 35.55], [4.74, 2.38, 35.48], [4.84, 2.44, 33.22], [0.04, 0.63, 33.37], [0.04, 7.41, 49.14], [4.75, 9.09, 49.18], [1.61, 5.74, 46.87], [0.05, 7.42, 46.87], [0.04, 7.41, 44.59], [4.75, 5.74, 44.59], [4.75, 9.09, 42.32], [0.04, 7.41, 42.32], [0.04, 7.41, 40.05], [1.61, 9.09, 40.05], [4.74, 9.08, 37.77], [0.04, 7.42, 37.76], [0.04, 7.4, 35.47], [4.72, 9.1, 35.48], [4.77, 9.03, 33.2], [0.04, 7.4, 33.2], [0.04, 4.06, 49.14], [4.75, 5.74, 49.18], [1.61, 2.39, 46.87], [0.05, 4.06, 46.87], [0.04, 4.06, 44.59], [4.75, 2.39, 44.59], [4.75, 5.74, 42.32], [0.04, 4.06, 42.32], [0.04, 4.06, 40.05], [1.61, 5.74, 40.05], [4.75, 5.74, 37.77], [0.04, 4.06, 37.77], [0.04, 4.09, 35.51], [4.75, 5.74, 35.48], [4.75, 5.74, 33.15], [0.04, 4.1, 33.27], [3.18, 0.71, 49.14], [1.61, 2.38, 49.18], [4.75, 9.09, 46.87], [3.19, 0.71, 46.87], [3.18, 0.71, 44.59], [1.61, 9.09, 44.59], [1.61, 2.39, 42.32], [3.18, 0.71, 42.32], [3.18, 0.71, 40.05], [4.75, 2.39, 40.05], [1.61, 2.39, 37.78], [3.18, 0.71, 37.76], [3.18, 0.72, 35.49], [1.62, 2.38, 35.5], [1.55, 2.47, 33.27], [3.2, 0.84, 32.85], [3.18, 7.41, 49.14], [1.61, 9.09, 49.18], [4.75, 5.74, 46.87], [3.19, 7.42, 46.87], [3.18, 7.41, 44.59], [1.61, 5.74, 44.59], [1.61, 9.09, 42.32], [3.18, 7.41, 42.32], [3.18, 7.41, 40.05], [4.75, 9.09, 40.05], [1.61, 9.08, 37.77], [3.18, 7.41, 37.77], [3.18, 7.39, 35.49], [1.64, 9.1, 35.47], [1.59, 9.03, 33.19], [3.17, 7.41, 33.25], [3.18, 4.06, 49.14], [1.61, 5.74, 49.18], [4.75, 2.39, 46.87], [3.19, 4.06, 46.87], [3.18, 4.06, 44.59], [1.61, 2.39, 44.59], [1.61, 5.74, 42.32], [3.18, 4.06, 42.32], [3.18, 4.06, 40.05], [4.75, 5.74, 40.05], [1.61, 5.74, 37.76], [3.18, 4.06, 37.76], [3.18, 4.08, 35.47], [1.61, 5.73, 35.48], [1.61, 5.73, 33.12], [3.19, 4.03, 33.18]], "largest_force_eV_per_A": 0.049}, "run_times": ["structure search with the learned potential PET-MAD and D3 (176 atoms): 229 s on 16 vCPUs (AMD EPYC).", "r²SCAN+rVV10 potentials and edges of a bulk crystal in our DFT code, 2 runs (2 to 16 atoms): 4 to 12 s each on 16 vCPUs (AMD EPYC).", "HSE06 band edges of a bulk crystal in our DFT code, 2 runs (2 to 16 atoms): 6 to 14 s each on 16 vCPUs (AMD EPYC).", "r²SCAN+rVV10 relaxation of a slab in our DFT code, 3 runs (80 to 176 atoms): 128 to 1,753 s each on 16 vCPUs (Intel Xeon).", "r²SCAN+rVV10 single point of a slab in our DFT code, 3 runs (80 to 176 atoms): 75 to 269 s each on 16 vCPUs (Intel Xeon)."]}